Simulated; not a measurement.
{"property": "migration barrier, by several methods", "host": "InP", "host_structure": "zinc-blende", "defect": "interstitial H", "charge": 1, "unpaired_electrons": 0, "definition": "The highest point of the lowest path that was found on which the guest can travel without end in at least one direction, counted from the defect's lowest form (a form is a relaxed local minimum), at a fixed charge and spin. As for diffusion in equilibrium, the path needn't pass through that form, though a guest that starts there has to get out of it first. The guest may take a host atom's site while that atom stays beside it (within 3.3 Å for the lowest form, unless the path has a lower one, and about 4.7 Å on the way, or 0.3 Å more in the larger cell). It leaves out the energy to form the defect, and any trapping at others. That path is r²SCAN's, for travel in all three dimensions. A rough first look in r²SCAN tried the charges +1 and −1. This one was taken as the lowest of those over part of the gap. It needn't be the stable one at a given Fermi level.", "in_every_method": "The structures are r²SCAN's, in fixed supercells on the host's r²SCAN lattice, and the other methods' values are at those. A method shares the doubts of those that it builds on. There is no zero-point, thermal or spin–orbit term, and the two functionals have no added dispersion term. The values are for supercells with no spin polarisation, and a state with opposite moments on two parts of the defect can be lower. A charged cell has a uniform background, and no correction, which would nearly cancel in a barrier.", "check_against_measurements": "The measured barriers were of guests and vacancies, mostly in silicon, all under 2.1 eV, and none of a halogen. RPA+ and CCSD(T) came no nearer than r²SCAN. The search can miss a lower form or path, which no later method would mend, and a measured barrier can include trapping or be along a harder direction.", "methods": [{"method": "r²SCAN", "program": "dft", "how": "Plane-wave PAW DFT, on the host's r²SCAN lattice, with the supercell fixed and all atoms free. Forms were relaxed from many starts and joined by climbing-image elastic bands, in r²SCAN at 420 eV, in 64 sites with 2×2×2 k-points. The search then went on from its low forms and hops in 216 sites with one mean-value k-point. In all it took 82 relaxations and 34 bands in r²SCAN. r²SCAN's barrier is from single points on the deciding structures, at 520 eV with 2×2×2 k-points. Those runs were made earlier, and aren't among the times below.", "known_error": "It missed 20 measured barriers in covalent semiconductors by 0.11 eV on average (at worst 0.75 too low).", "barrier_eV": 0.91}, {"method": "HSE06", "program": "dft", "how": "r²SCAN's value, plus the change from r²SCAN to HSE06 in self-consistent single points, in 64 sites at 520 eV with 2×2×2 k-points.", "known_error": "It missed 20 measured barriers in covalent semiconductors by 0.14 eV on average (at worst 0.76 too low).", "barrier_eV": 1.02}, {"method": "RPA+ on r²SCAN's orbitals", "program": "dft", "how": "r²SCAN's value, plus the change from r²SCAN to exact exchange with random-phase correlation and a local short-range correction, evaluated once on r²SCAN's orbitals. That is for the whole cell of 64 sites at 500 eV, without the cores' correlation, at the one k-point (½, ½, 0).", "known_error": "It missed 19 measured barriers in covalent semiconductors by 0.11 eV on average (at worst 0.78 too low). Another k-point moved its change by up to 0.24 eV in a test with a small gap, and by 0.03 or less in four others.", "barrier_eV": 0.99, "each_run_with_its_scf": ["18.9 minutes on 32 vCPUs, with 20 GiB", "18.3 minutes on 32 vCPUs, with 20 GiB"]}, {"method": "RPA+ on HSE06's orbitals", "program": "dft", "how": "HSE06's value, plus the change from HSE06 to exact exchange with random-phase correlation and a local short-range correction, evaluated once on HSE06's orbitals. That is for the whole cell of 64 sites at 500 eV, without the cores' correlation, at the one k-point (½, ½, 0).", "known_error": "It missed 20 measured barriers in covalent semiconductors by 0.11 eV on average (at worst 0.77 too low). Other k-points moved its change by up to 0.05 eV in five hops in Si and Ge.", "barrier_eV": 1.01, "each_run_with_its_scf": ["22.8 minutes on 32 vCPUs, with 27 GiB", "22.4 minutes on 32 vCPUs, with 27 GiB"]}, {"method": "CCSD(T) embedded in RPA+", "program": "dft", "how": "The value in RPA+ on HSE06's orbitals, plus the change when coupled cluster with singles, doubles and perturbative triples replaces it for 26 electrons on and around 1 H, 2 P and 1 In, in the same cell and at the same k-point. It keeps about 8 to 11 virtual natural orbitals for each occupied one, with an MP2 correction for more. The rest of the crystal stays in RPA+.", "known_error": "It missed 20 measured barriers in covalent semiconductors by 0.11 eV on average (at worst 0.73 too low). A larger region or more virtual orbitals moved it by up to 0.03 eV in five simple closed-shell hops.", "barrier_eV": 1.01, "each_run_with_its_scf_and_rpa": ["39.7 minutes on 32 vCPUs, with 31 GiB", "49.3 minutes on 32 vCPUs, with 31 GiB"]}], "warnings_in_those_runs": {"correlation_precision": "With these settings, the correlated method runs partly below double precision."}, "structures": {"about": "r²SCAN's places in the smaller cell, in Å, of the atoms near the change, at the minimum and then at the saddle, where like atoms are paired by nearness. The saddle needn't lie beside the minimum, so the arrows needn't show a single hop, and an atom's periodic image may be nearer to the guest than the place that is shown. A star marks CCSD(T)'s region.", "unit_cell_ang": [[5.907, 0.0, 0.0], [0.0, 5.907, 0.0], [0.0, 0.0, 5.907]], "supercell_ang": [[0.0, 0.0, 11.814], [11.814, 0.0, 0.0], [0.0, 11.814, 0.0]], "atoms": ["H* 0.00 0.00 0.00 → -0.87 -0.77 -0.87", "P* 0.83 -0.81 0.82 → 0.44 -0.62 0.44", "P* -2.39 -0.62 -2.40 → -2.18 -0.62 -2.18", "In* -1.22 1.24 -1.22 → -0.87 1.33 -0.87", "In -0.92 -2.15 2.16 → -0.91 -2.09 2.08", "In 2.17 -2.15 -0.92 → 2.08 -2.09 -0.92", "In 2.17 0.93 2.16 → 2.04 0.89 2.04", "In -0.84 -2.07 -3.85 → -0.82 -2.09 -3.82", "In -3.85 -2.07 -0.85 → -3.82 -2.09 -0.82"]}, "run_times": ["r²SCAN single point, in the DFT code, 2 runs (65 atoms): 22 to 33 s each on 16 vCPUs (AMD EPYC).", "HSE06 single point, in the DFT code, 2 runs (65 atoms): 143 to 166 s each on 16 vCPUs (AMD EPYC).", "RPA+ single point on r²SCAN's orbitals, in the DFT code, 2 runs (65 atoms): 1,101 to 1,139 s each on 32 vCPUs (AMD EPYC).", "RPA+ single point on HSE06's orbitals, in the DFT code, 2 runs (65 atoms): 1,347 to 1,371 s each on 32 vCPUs (AMD EPYC).", "CCSD(T) within RPA+ single point on HSE06's orbitals, in the DFT code, 2 runs (65 atoms): 2,382 to 2,960 s each on 32 vCPUs (AMD EPYC)."]}